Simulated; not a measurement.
{"formula": "La2AlSn2", "space_group": "Immm", "property": "magnetic ground state among collinear orders", "method": {"name": "r²SCAN", "program": "dft", "known_error": "On metals with no moment on V to Ni or in an f shell in our tests, it told rightly whether a magnet has a net moment or is an antiferromagnet in 4 of 7, gave moments to 7 of 18 that have no magnetic order, and made weak magnets' moments several times too large. Its competing phases and elements may have used any of our builds. Put on one zero, their energies agreed within 0.13 meV per atom in nine of ten, but about one magnetic run in fifty ended in another state."}, "notes": ["The moments are spins alone, and a site's is that within a sphere whose radius is about 0.4 of its atom's shortest bond.", "The values with spin–orbit coupling rest on a further run, with no atom moved and the spins started along c. All the others leave it out."], "caution": "Some of these results are doubtful; see the notes after them.", "values": {"magnetic_order": "ferromagnetic", "kind_of_order_is_decided_in_this_method": true, "net_moment_μB_per_formula_unit": 0.61, "magnetisation_T": 0.049, "site_moments_μB": {"La": 0.11}, "spin_polarisation_at_fermi_level_percent": -19, "with_spin_orbit": {"net_spin_moment_μB_per_formula_unit": 0.59}, "without_it_on_the_same_k_points": {"net_spin_moment_μB_per_formula_unit": 0.59}, "list_of_orders": [{"order": "parallel spins", "energy_meV_per_magnetic_atom": 0}, {"order": "no moments", "energy_meV_per_magnetic_atom": 15.0}]}, "structure": {"cell": {"a": 4.492, "b": 6.621, "c": 9.706}, "sites": [["La", "4i", 0, 0, 0.2901], ["Al", "2b", 0, 0.5, 0.5], ["Sn", "4g", 0, 0.2698, 0]], "relaxed_in": "r²SCAN", "starting_structure": "a guess, made by putting other elements into a structure that a learned potential had relaxed, and scaling its cell"}, "ground_state": {"method": "r²SCAN", "program": "dft", "energy_above_hull_meV_per_atom": 69}, "notes_on_the_results": {"notes": ["By their coarse meshes of k-points, the list's energies can be several meV off.", "The polarisation is averaged over about 0.1 eV, and is negative since it favours the minority spin.", "DFT often gives a metal weak moments that the real one lacks, so this one's may not be real.", "This is the lowest state found from seven collinear starts. The list's distances and energies, per La, are from rougher runs with fewer k-points, on the structure relaxed from parallel spins. With the two compared states relaxed and with the full k-points, the best other state lies 14.8 meV per La higher."]}}